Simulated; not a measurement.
{"formula": "Ti4Mn3Au", "space_group": "P4/mmm", "property": "Bader charges", "method": {"name": "r²SCAN, with Bader's analysis of the density", "program": "our DFT code", "known_error": "In our tests on over 100 crystals, our DFT code's and VASP's mean charges of an element differed by 0.01 e in the median, and by about 0.3 e at most, in perchlorates, where our DFT code's match a calculation with all the electrons."}, "notes": ["Sites are numbered by element in the order of the structure's list, and are given only where an element's atoms differ by 0.05 e or more.", "A Bader charge is not an oxidation state: in a salt it's usually smaller, and in an alloy it also counts how the atoms share the space.", "Our own script averages the atoms' charges, and gives any maximum of the density on a bond between two like atoms of a non-metal or metalloid to those atoms.", "Electrons between the atoms, as in an electride, count as an atom's unless the density has a maximum there.", "The values leave out spin–orbit coupling.", "The remaining notes are on the crystal's structure and ground state.", "r²SCAN can give a metal moments that are too large, or that the real one lacks, and can choose the wrong order."], "structure": {"cell": {"a": 3.021, "c": 12.671}, "sites": [["Ti", "2g", 0, 0, 0.1282], ["Ti", "2g", 0, 0, 0.3523], ["Mn", "1c", 0.5, 0.5, 0], ["Mn", "2h", 0.5, 0.5, 0.2444], ["Au", "1d", 0.5, 0.5, 0.5]], "relaxed_in": "r²SCAN", "starting_structure": "a guess, made by putting other elements into another crystal's structure, and relaxing or resizing it with learned potentials"}, "values": {"mean_charges_e": {"Ti": 1.17, "Mn": -1.13, "Au": -1.26}, "charges_of_unlike_sites_e": {"Ti1": 1.1, "Ti2": 1.23, "Mn1": -0.95, "Mn2": -1.23}, "mean_basin_volumes_Å3": {"Ti": 10.5, "Mn": 17.1, "Au": 22.4}}, "ground_state": {"method": "r²SCAN", "program": "our DFT code", "energy_above_hull_meV_per_atom": 38, "magnetic_order": "ferrimagnetic"}, "run_times": {"this_property": ["Our DFT code, r²SCAN single point with Bader charges (8 atoms, 768 k-points, spin-polarised): 93 s on 4 vCPUs (AMD EPYC)."]}}